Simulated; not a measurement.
{"material": "Pm-3m LaMg(100) on Fdd2 Ag₂O₃(010)", "family": "metals on semiconductors and insulators", "design": {"substrate": "Ag2O3", "film": "LaMg", "fit": 1}, "method": "Our DFT code. r²SCAN+rVV10 with PAW at 480 eV and a dipole correction, on two stoichiometric slabs that meet at one interface, in vacuum. A metal's slab is about 12 Å thick, and another's about 18 to 22 Å, or less in the densest crystals. The learned potential PET-MAD, with D3, thins the strained film, relaxes each slab's far face, and searches the placings of a few stored endings. It moves a magnetic metal, and some other magnets, only as a whole, and those thin as a usual metal does. For up to three pairs of endings, DFT then relaxes up to 6 Å on each side of the interface, with the rest of the film rigid, and the same atoms of each slab alone. The values are those of the pair with the highest work of separation less the cost of its two cuts, which is the potential's less what the bare slabs gain in DFT. Band edges are the unstrained bulk crystals' in HSE06, plus spin–orbit shifts from r²SCAN in VASP where an element is as heavy as Cu (in a magnet, only with Se, Br, Te or I). They are lined up by the atoms' potentials in each slab's middle, and followed to the interface along any field there. Where a metal's carriers enter r²SCAN's own bands, they are read just behind the relaxed atoms. The crystals were relaxed once beforehand in VASP's r²SCAN+rVV10, and PET-MAD ranked their faces.", "check_against_measurements": {"summary": "The barriers were compared with published measurements on 249 pairs, whatever face was measured and with a pair's two barriers related by its measured gap, and were 0.45 eV off for electrons and 0.53 for holes (root mean square), with the largest misses on wide gaps. Their differences between two substrates under one metal beat predicting none, though for electrons only narrowly without the gaps of over 5 eV, but those between two metals on one substrate didn't: they were 0.44 eV off against 0.38, though 70% of those measured at 0.2 eV or more had the right sign. The works were compared with those of 62 pairs, mostly from liquid drops on ceramics or glass and then raised by 28% (the median by which the solid metals' calculated surface energies exceed their liquids' measured surface tensions), and were 0.76 J/m² too high on average, most of all on nitrides, SiC and diamond, and their differences were worse than predicting none (1.04 against 0.54 J/m²). The dipole is unchecked. Where two metals' barriers were calculated to differ by 0.65 eV or more, the measured difference was typically a third of that, so a ranking of metals is the calculation's, and may not hold in real contacts. The 25 electron barriers that were calculated at 0.6 eV or less, with 1.5 eV or more for holes, were 0.5 eV too low on average. About a fifth of the library was added after this comparison: most of its magnets, ordered alloys and semimetals, every crystal of over 24 atoms, and those with Pr, Nd or a noble gas. Eleven electron barriers with those metals, seven of them Cr's, were then 0.77 eV off, or 0.43 without Cr on BN, which was 2.2 eV too low. Three more were stopped unfinished.", "properties": {"electron barrier": {"bar": "missed, with an error in a change of substrate of 0.63 eV, against a bar of 0.40 and 1.31 for predicting no change", "least_change_taken_as_resolved": "0.65 eV"}, "hole barrier": {"bar": "missed, with an error in a change of substrate of 0.80 eV, against a bar of 0.40 and 1.71 for predicting no change", "least_change_taken_as_resolved": "0.8 eV"}}, "failed": {"a barrier's change between two metals on one substrate": "an error of 0.44 eV, against a bar of 0.40 and 0.38 for predicting no change", "work of separation": "an error in a change of 1.04 J/m², against a bar of 0.45 and 0.54 for predicting no change"}}, "known_limit": "Against measurements of liquid metals on crystals with a gap, this method's works of separation did worse than predicting no change. They are those of ideal, clean faces, and can be many times the measured ones, above all on diamond, SiC and nitrides. Our DFT code often warns that a k-mesh, which is shifted off Γ, lacks the crystal's symmetry. For 107 bulk crystals with that warning, the HSE06 gaps were within 0.1 eV of VASP's. Its effect on the slabs is untested.", "no_result": "In the learned potential PET-MAD the two crystals' atoms mix at once, so the search found no abrupt interface.", "run_times": ["r²SCAN+rVV10 potentials and edges of a bulk crystal in our DFT code (10 atoms): 10 s on 16 vCPUs (Intel Xeon).", "HSE06 band edges of a bulk crystal in our DFT code (10 atoms): 29 s on 16 vCPUs (Intel Xeon)."]}